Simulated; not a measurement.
{"series": "Pairs of an interstitial H with a defect on a site of Ga in zinc-blende GaAs, at the charge -1", "what_changes": "the partner", "about": "These values are gathered from the members' own records, and the series may have further members that aren't given here. A pair of members is compared in the methods that have both. The methods disagree on it if two put it in opposite orders, each by more than any stated margin, and it's otherwise too close to tell if one is within that margin. Signs are counted likewise. A percentage is null where the mean size is within the margin. Agreement between methods doesn't show that they're right.", "quantities": [{"quantity": "the relaxation volume with the Fermi level tied to the valence band's edge, in Å³", "methods_and_checks": ["Plane-wave PAW DFT, from supercells' stresses, with each method on its own lattice. Against measurements, and as a share of their mean size, HSE06 missed the volumes of 12 dopants in Si, Ge, GaAs and diamond by 20% on average, the pressure shifts of 16 levels in Si, Ge, GaAs and InP by 19%, and the traceless dipoles of 6 defects in Si and diamond by 26%, with every clear sign right. Most of those levels' shifts are largely the band's own. No other host was checked, and so no oxide or nitride."], "members": [{"member": "As on a site of Ga", "HSE06": 14.1, "DD-r²SCAN": 14.4, "r²SCAN": 14.6}, {"member": "B on a site of Ga", "HSE06": -13.1, "DD-r²SCAN": -12.1, "r²SCAN": -12.2}, {"member": "Cu on a site of Ga", "HSE06": 5.9, "DD-r²SCAN": 5.0, "r²SCAN": 4.7}, {"member": "a vacancy of Ga", "HSE06": -6.0, "DD-r²SCAN": -6.3, "r²SCAN": -7.5}], "agreement": {"margin": 0.7, "all methods": {"on_each_member's_sign": {"agree": 4, "disagree": 0}, "on_each_pair's_order": {"agree": 6, "disagree": 0}}, "DD-r²SCAN against HSE06": {"on_each_member's_sign": {"agree": 4, "disagree": 0}, "on_each_pair's_order": {"agree": 6, "disagree": 0}, "mean_difference": 0.025, "mean_absolute_difference_as_percent_of_the_mean_size": 6.4, "mean_absolute_difference_in_changes_between_members_as_percent_of_their_mean_size": 6.7}, "r²SCAN against HSE06": {"on_each_member's_sign": {"agree": 4, "disagree": 0}, "on_each_pair's_order": {"agree": 6, "disagree": 0}, "mean_difference": -0.325, "mean_absolute_difference_as_percent_of_the_mean_size": 10.5, "mean_absolute_difference_in_changes_between_members_as_percent_of_their_mean_size": 9.5}}}]}